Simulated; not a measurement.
{"series": "Adsorption of H2S and the thiols, RSH, on hydroxylated anatase TiO₂(001), with 4.7 terminal OH per nm²", "what_changes": "the group R", "about": "These values are gathered from the members' own records, and the series may have further members that aren't given here. A pair of members is compared in the methods that have both. The methods disagree on it if two put it in opposite orders, each by more than any stated margin, and it's otherwise too close to tell if one is within that margin. Signs are counted likewise. A percentage is null where the mean size is within the margin. Agreement between methods doesn't show that they're right.", "quantities": [{"quantity": "adsorption energy, in eV", "methods_and_checks": ["Plane-wave PAW DFT, with one adsorbate in a periodic slab's cell. A learned potential proposed the poses, r²SCAN+rVV10 relaxed the best, and the other functionals took its lowest structure, which they relaxed again on metals and left as it was elsewhere, so another form may be lower in them. Each value is for the lowest structure found in which the adsorbate stays whole, counted from the clean slab and the free adsorbate, and is negative for binding. A member that reacted in every start, or in effect in its lowest structure, is missing. Reactions weren't searched for and no barrier was calculated, so a member with no remark on a lower product may be only metastable too. Members can also differ in their cell, as each one's coverage shows, and unlike surfaces in their slab's thickness and in how fully they're ended."], "members": [{"member": "H2S", "note": "0.8 per nm²; hydrogen-bonded; its class is unchecked against measurements", "r²SCAN+rVV10": -0.45, "rev-vdW-DF2": -0.43, "RPBE-D3": -0.46, "HSE06-D3": -0.49, "ωB97M-V": -0.38}, {"member": "MeSH", "note": "0.8 per nm²; S bonded to the surface's Ti at 2.71 Å; its class is unchecked against measurements", "r²SCAN+rVV10": -0.6, "rev-vdW-DF2": -0.49, "RPBE-D3": -0.46, "HSE06-D3": -0.68, "ωB97M-V": -0.55}, {"member": "EtSH", "note": "0.8 per nm²; S bonded to the surface's Ti at 2.73 Å; its class is unchecked against measurements", "r²SCAN+rVV10": -0.68, "rev-vdW-DF2": -0.56, "RPBE-D3": -0.56, "HSE06-D3": -0.75, "ωB97M-V": -0.64}, {"member": "BuSH", "note": "0.8 per nm²; hydrogen-bonded; its class is unchecked against measurements", "r²SCAN+rVV10": -0.79, "rev-vdW-DF2": -0.72, "RPBE-D3": -0.84, "HSE06-D3": -0.9, "ωB97M-V": -0.74}, {"member": "HexSH", "note": "0.8 per nm²; S bonded to the surface's Ti at 2.74 Å; its class is unchecked against measurements", "r²SCAN+rVV10": -0.93, "rev-vdW-DF2": -0.76, "RPBE-D3": -0.84, "HSE06-D3": -1.11, "ωB97M-V": -0.96}, {"member": "PhSH", "note": "0.8 per nm²; hydrogen-bonded; its class is unchecked against measurements", "r²SCAN+rVV10": -0.82, "rev-vdW-DF2": -0.72, "RPBE-D3": -0.83, "HSE06-D3": -1.0, "ωB97M-V": -0.82}], "agreement": {"margin": 0.05, "all methods": {"on_each_member's_sign": {"agree": 6, "disagree": 0}, "on_each_pair's_order": {"agree": 11, "disagree": 0, "too_close_to_tell": 4}}, "rev-vdW-DF2 against r²SCAN+rVV10": {"on_each_member's_sign": {"agree": 6, "disagree": 0}, "on_each_pair's_order": {"agree": 12, "disagree": 0, "too_close_to_tell": 3}, "mean_difference": 0.0983, "mean_absolute_difference_as_percent_of_the_mean_size": 13.8, "mean_absolute_difference_in_changes_between_members_as_percent_of_their_mean_size": 28.7}, "RPBE-D3 against r²SCAN+rVV10": {"on_each_member's_sign": {"agree": 6, "disagree": 0}, "on_each_pair's_order": {"agree": 11, "disagree": 0, "too_close_to_tell": 4}, "mean_difference": 0.0467, "mean_absolute_difference_as_percent_of_the_mean_size": 9.8, "mean_absolute_difference_in_changes_between_members_as_percent_of_their_mean_size": 45.4}, "HSE06-D3 against r²SCAN+rVV10": {"on_each_member's_sign": {"agree": 6, "disagree": 0}, "on_each_pair's_order": {"agree": 14, "disagree": 0, "too_close_to_tell": 1}, "mean_difference": -0.11, "mean_absolute_difference_as_percent_of_the_mean_size": 15.5, "mean_absolute_difference_in_changes_between_members_as_percent_of_their_mean_size": 33.4}, "ωB97M-V against r²SCAN+rVV10": {"on_each_member's_sign": {"agree": 6, "disagree": 0}, "on_each_pair's_order": {"agree": 14, "disagree": 0, "too_close_to_tell": 1}, "mean_difference": 0.03, "mean_absolute_difference_as_percent_of_the_mean_size": 5.6, "mean_absolute_difference_in_changes_between_members_as_percent_of_their_mean_size": 20.8}}}]}